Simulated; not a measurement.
{"subject": "A substitution in water: the Si–O bond of Si(GeH₃)₃–OH, attacked in water by OH⁻, with 3 further water molecules", "context": "The cluster is a free molecule that stands for one site of SiGe, with no lattice to hold it. The etchant is met in TMAH, KOH and ammonia baths. Clusters and etchants are crossed systematically, so this needn't be a workable etch, and one step's rate isn't a film's etch rate.", "cluster_smiles": "[GeH3][Si:1]([GeH3])([GeH3])[OH:2]", "etchant_smiles": "[OH-:3]", "numbered_atoms": "1 is the centre, 2 leaves it, and 3 or an atom like it attacks. Protons on N, O, S and halogens are free to move, so the names are of the starting forms.", "total_charge": -1, "method": {"search": "A learned potential (OrbMol-v2), with a correction for the solvent that we fitted to DFT, searched at random for the complexes, intermediates and saddles, with protons passing directly or by way of the other molecules. It kept only paths on which the named etchant breaks the named bond, though a water may bind the centre too, and which leave the cluster's other bonds whole. So an attack by another of the molecules, on another bond or on a capping group may be faster. Most of that search ran on a quicker network that we taught to copy the potential, which then refined the lowest. All structures are closed shells, so no path by way of radicals, or of the solid's own electrons and holes, was searched.", "structures_and_vibrations": "B3LYP-D4 in PySCF, in a C-PCM continuum of water with SMD's radii (but at least 2 Å for metals), then converged the lowest candidates, followed each saddle downhill to both its ends by relaxations in short steps, and gave the vibrations, by differences of its forces. Its basis is def2-SVP on H to F, and def2-TZVP on heavier atoms without the main groups' f functions, with diffuse functions on N, chalcogens and halogens. Every structure, vibration and energy here is from DFT or beyond. ", "energies": "Final energies are single points by PySCF, in the def2-TZVPD basis with density fitting, in SMD's continuum of water at 25 °C, with SMD18's radii for Br and I and at least 2 Å for each metal. Elements past Kr have def2's scalar-relativistic core potentials, and there is no other relativity, no spin–orbit coupling and no counterpoise correction. The second continuum is C-PCM, with 1.2 times the van der Waals radii (1.32 Å for H, and at least 2.4 Å for metals) and no surface tensions. The values in a vacuum are on the same structures. There most ions with two or more negative charges don't bind their last electrons, which only the basis holds in.", "charges_and_bond_orders": "Charges, Wiberg's bond orders (both in intrinsic atomic orbitals) and frontier levels are ωB97M-V's in SMD. Atoms are numbered by their lines in that point's own structure, and angles are in degrees.", "free_energies": "A free energy adds to each method's energy the zero-point and thermal terms of a rigid rotor and harmonic oscillator, with Grimme's free-rotor entropy for soft modes, at 1 mol/L. Each state is the lowest arrangement that was found for it, with no symmetry number or entropy of conformers, so values are for one bond. Changes of conformer and of hydrogen bonds, the moves of protons away from an intermediate's centre or within the reactants' and products' complexes, and a metal's uptake of water are all taken to be fast.", "barriers_and_rates": "The barrier is the largest rise in free energy along the path, from the separate reactants, their complex, or any intermediate that is reached before that rise's top. B3LYP-D4, with estimated thermal terms, judges which minima off the path are so reached. But where such a minimum seemed deep enough to raise the barrier, and its way in lay within about 30 kJ/mol of that top, ωB97M-V at 25 °C settles it for all methods. Every method's barrier is along the path that is lowest by ωB97M-V, which needn't be its own lowest. Rates are Eyring's, with no tunnelling or recrossing. The continuum is that of pure water at 25 °C at every temperature, which is a rough stand-in for a hot or concentrated bath, and its own entropy is counted in the energy. Bringing molecules together costs a gas's entropy here, so a barrier from the separate reactants probably grows too fast with temperature, by roughly 15 kJ/mol in 100 K, and these rates give no reliable activation energy."}, "known_errors": "These calculations missed their check against measurements, in every method. On 31 measured rates of molecules in water, ωB97M-V's barriers are 13 kJ/mol (17%) off on average, which is over a hundredfold in rate. It orders 49 of 53 clearly different pairs of molecules' rates rightly, but its differences are about as far off as the measured ones are large. Against 19 etch rates of Si, Ge and their compounds, each taken as one site's barrier, it's 27 kJ/mol (30%) off, and orders only 16 of 21 clear pairs rightly, so it doesn't predict selectivities. Its 22 activation energies are 30 kJ/mol (51%) too low on average. No molecule tested an oxidation, fluoride's attack on Si, or any bond of Si or Ge but Si–O, and nothing tested HfO₂, ZrO₂, a low-k film or any III–V compound but AlN. For Si–O bonds, ωB97M-V's barriers are 13 kJ/mol (19%) too high on average for four methylsiloxanes with H₃O⁺ and OH⁻, but 30 (30%) too low against six etch rates of silica. Water's own path also runs in such a bath, so a barrier above water's doesn't mean that this etchant slows the step. In our own tests, three new searches in place of the one, with an earlier and less thorough way of following them up, moved 102 barriers by 4 kJ/mol (6%) on average, 13 of them by over 10, and by at most 26. Converging and vibrating the structures again in a triple-zeta basis on every atom moved 21 smaller cases' barriers by 1.2 kJ/mol (1.4%) on average, and by at most 4. The forces leave out the grid's response. Adding it, on a finer grid, moved 34 structures' free energies by 0.3 kJ/mol on average (0.4% of a typical barrier), and by at most 3.", "separate_reactants": {"about": "The zero of every level is the cluster alone at 1 mol/L, and the etchant together with its waters at 1 mol/L, each in the continuum.", "cluster": {"centre": "Si2", "centre's_charge": 0.64, "centre's_neighbours": [{"atoms": "Si2–O1", "group": "OH, which leaves", "length_ang": 1.68, "bond_order": 0.74, "charge": -0.9, "hydrogen_bonds_accepted": 0}, {"atoms": "Si2–Ge3", "group": "GeH₃", "length_ang": 2.399, "bond_order": 0.94, "charge": 0.19, "angle_from_the_leaving_atom": 111}, {"atoms": "Si2–Ge4", "group": "GeH₃", "length_ang": 2.391, "bond_order": 0.97, "charge": 0.22, "angle_from_the_leaving_atom": 105}, {"atoms": "Si2–Ge5", "group": "GeH₃", "length_ang": 2.399, "bond_order": 0.94, "charge": 0.19, "angle_from_the_leaving_atom": 111}], "highest_filled_eV": -9.041, "lowest_empty_eV": 0.87}, "etchant_with_its_waters": {"molecules": "OH⁻ + 3 H₂O", "highest_filled_eV": -9.85}}, "mechanism": "associative: the centre takes a new group, and the bond breaks afterwards", "lowest_path_found": [{"point": "the reactants' complex", "molecules": "Ge₃SiH₉O⁻ + 4 H₂O", "free_energy_at_25_C_kJ_per_mol": {"ωB97M-V": -15.6, "PBE0-D3(BJ)": -18.0, "r²SCAN-D4": -21.3, "LC-ωPBE-D3(BJ)": -11.9, "ωB97M-V in C-PCM": -17.3}, "energy_without_thermal_terms_by_ωB97M-V_kJ_per_mol": -82.4, "centre": "Si2", "centre's_charge": 0.69, "centre's_neighbours": [{"atoms": "Si2–O5", "group": "O, which leaves", "length_ang": 1.619, "bond_order": 0.9, "charge": -1.01, "hydrogen_bonds_accepted": 3}, {"atoms": "Si2–Ge1", "group": "GeH₃", "length_ang": 2.406, "bond_order": 0.92, "charge": 0.15, "angle_from_the_leaving_atom": 112}, {"atoms": "Si2–Ge3", "group": "GeH₃", "length_ang": 2.406, "bond_order": 0.92, "charge": 0.15, "angle_from_the_leaving_atom": 112}, {"atoms": "Si2–Ge4", "group": "GeH₃", "length_ang": 2.406, "bond_order": 0.92, "charge": 0.15, "angle_from_the_leaving_atom": 112}]}, {"point": "saddle 1", "what": "Between the two ends of its descents, Si2–O9 forms and H26 moves from O9 to O7.", "unstable_mode_per_cm": "649i", "that_mode_mostly_changes": ["O7–H26", "O9–H26"], "free_energy_at_25_C_kJ_per_mol": {"ωB97M-V": 34.6, "PBE0-D3(BJ)": 39.1, "r²SCAN-D4": 32.6, "LC-ωPBE-D3(BJ)": 39.1, "ωB97M-V in C-PCM": 33.6}, "energy_without_thermal_terms_by_ωB97M-V_kJ_per_mol": -24.7, "centre": "Si2", "centre's_charge": 0.63, "centre's_neighbours": [{"atoms": "Si2–O5", "group": "OH, which leaves", "length_ang": 1.699, "bond_order": 0.69, "charge": -0.92, "hydrogen_bonds_accepted": 0}, {"atoms": "Si2–Ge1", "group": "GeH₃", "length_ang": 2.389, "bond_order": 0.97, "charge": 0.23, "angle_from_the_leaving_atom": 102}, {"atoms": "Si2–Ge3", "group": "GeH₃", "length_ang": 2.396, "bond_order": 0.95, "charge": 0.2, "angle_from_the_leaving_atom": 107}, {"atoms": "Si2–Ge4", "group": "GeH₃", "length_ang": 2.396, "bond_order": 0.95, "charge": 0.2, "angle_from_the_leaving_atom": 107}, {"atoms": "Si2–O9", "group": "OH₂", "length_ang": 2.858, "bond_order": 0.07, "charge": -0.82, "hydrogen_bonds_accepted": 1, "angle_from_the_leaving_atom": 177}], "other_changing_bonds": [{"atoms": "O7–H26", "length_ang": 1.277, "bond_order": 0.38}, {"atoms": "O9–H26", "length_ang": 1.159, "bond_order": 0.49}]}, {"point": "intermediate 1", "what": "an adduct", "molecules": "Ge₃SiH₁₁O₂⁻ + 3 H₂O", "free_energy_at_25_C_kJ_per_mol": {"ωB97M-V": 4.7, "PBE0-D3(BJ)": 11.1, "r²SCAN-D4": 5.9, "LC-ωPBE-D3(BJ)": 19.2, "ωB97M-V in C-PCM": -7.2}, "energy_without_thermal_terms_by_ωB97M-V_kJ_per_mol": -69.2, "centre": "Si2", "centre's_charge": 0.91, "centre's_neighbours": [{"atoms": "Si2–O5", "group": "OH, which leaves", "length_ang": 1.716, "bond_order": 0.65, "charge": -0.87, "hydrogen_bonds_accepted": 1}, {"atoms": "Si2–Ge1", "group": "GeH₃", "length_ang": 2.412, "bond_order": 0.89, "charge": 0.12, "angle_from_the_leaving_atom": 122}, {"atoms": "Si2–Ge3", "group": "GeH₃", "length_ang": 2.595, "bond_order": 0.67, "charge": -0.04, "angle_from_the_leaving_atom": 84}, {"atoms": "Si2–Ge4", "group": "GeH₃", "length_ang": 2.412, "bond_order": 0.9, "charge": 0.14, "angle_from_the_leaving_atom": 123}, {"atoms": "Si2–O9", "group": "OH", "length_ang": 1.799, "bond_order": 0.49, "charge": -0.91, "hydrogen_bonds_accepted": 1, "angle_from_the_leaving_atom": 88}]}, {"point": "saddle 2", "what": "Between the two ends of its descents, Si2–O5 breaks and H20 moves from O6 to O5.", "unstable_mode_per_cm": "89i", "that_mode_mostly_changes": ["Si2–O5"], "free_energy_at_25_C_kJ_per_mol": {"ωB97M-V": 38.4, "PBE0-D3(BJ)": 44.1, "r²SCAN-D4": 36.3, "LC-ωPBE-D3(BJ)": 46.6, "ωB97M-V in C-PCM": 31.9}, "energy_without_thermal_terms_by_ωB97M-V_kJ_per_mol": -36.1, "centre": "Si2", "centre's_charge": 0.7, "centre's_neighbours": [{"atoms": "Si2–O5", "group": "OH, which leaves", "length_ang": 2.556, "bond_order": 0.12, "charge": -0.92, "hydrogen_bonds_accepted": 2}, {"atoms": "Si2–Ge1", "group": "GeH₃", "length_ang": 2.39, "bond_order": 0.94, "charge": 0.19, "angle_from_the_leaving_atom": 79}, {"atoms": "Si2–Ge3", "group": "GeH₃", "length_ang": 2.418, "bond_order": 0.9, "charge": 0.14, "angle_from_the_leaving_atom": 175}, {"atoms": "Si2–Ge4", "group": "GeH₃", "length_ang": 2.39, "bond_order": 0.93, "charge": 0.19, "angle_from_the_leaving_atom": 79}, {"atoms": "Si2–O6", "group": "OH", "length_ang": 1.679, "bond_order": 0.74, "charge": -0.89, "hydrogen_bonds_accepted": 0, "angle_from_the_leaving_atom": 76}]}, {"point": "the products' complex", "molecules": "Ge₃SiH₉O⁻ + 4 H₂O", "free_energy_at_25_C_kJ_per_mol": {"ωB97M-V": -15.5, "PBE0-D3(BJ)": -17.6, "r²SCAN-D4": -20.9, "LC-ωPBE-D3(BJ)": -11.4, "ωB97M-V in C-PCM": -19.3}, "energy_without_thermal_terms_by_ωB97M-V_kJ_per_mol": -81.5, "centre": "Si2", "centre's_charge": 0.69, "centre's_neighbours": [{"atoms": "Si2–O5", "group": "OH₂, which leaves", "length_ang": 5.011, "bond_order": 0, "charge": -0.88, "hydrogen_bonds_accepted": 0}, {"atoms": "Si2–Ge1", "group": "GeH₃", "length_ang": 2.406, "bond_order": 0.92, "charge": 0.15}, {"atoms": "Si2–Ge3", "group": "GeH₃", "length_ang": 2.405, "bond_order": 0.92, "charge": 0.15}, {"atoms": "Si2–Ge4", "group": "GeH₃", "length_ang": 2.406, "bond_order": 0.92, "charge": 0.15}, {"atoms": "Si2–O9", "group": "O", "length_ang": 1.619, "bond_order": 0.9, "charge": -1.01, "hydrogen_bonds_accepted": 3}], "imaginary_modes_counted_as_real_per_cm": ["5i"]}], "barrier": {"at_25_C_kJ_per_mol": {"ωB97M-V": 54.0, "PBE0-D3(BJ)": 62.1, "r²SCAN-D4": 57.6, "ωB97M-V in C-PCM": 50.9}, "range_over_the_methods_kJ_per_mol": 11.2, "that_range_as_percent_of_ωB97M-V's_barrier": 21, "by_ωB97M-V_it_runs": "from the reactants' complex to saddle 2", "its_parts_by_ωB97M-V_kJ_per_mol": {"energy_in_a_vacuum": 22.9, "the_continuum": 23.4, "zero_point_energy": -1.2, "thermal_enthalpy": -4.7, "minus_T_times_entropy": 13.6}, "the_same_rise_by_the_structures'_B3LYP-D4_kJ_per_mol": 69.1}, "rates": [{"celsius": 25, "barrier_by_ωB97M-V_kJ_per_mol": 54.0, "log10_of_the_rate_per_second_with_1_mol_per_L_of_etchant": {"ωB97M-V": 3.3, "PBE0-D3(BJ)": 1.9, "r²SCAN-D4": 2.7, "LC-ωPBE-D3(BJ)": 2.5, "ωB97M-V in C-PCM": 3.9}, "log10_of_the_dilute_rate_constant_from_the_separate_reactants_by_ωB97M-V_L_per_mol_s": 6.1}, {"celsius": 80, "barrier_by_ωB97M-V_kJ_per_mol": 55.8, "log10_of_the_rate_per_second_with_1_mol_per_L_of_etchant": {"ωB97M-V": 4.6, "PBE0-D3(BJ)": 3.4, "r²SCAN-D4": 4.1, "LC-ωPBE-D3(BJ)": 3.9, "ωB97M-V in C-PCM": 5.2}}], "starts_in_the_search": 10009, "series": ["Si–OH, with H or GeH₃ on the centre, in which what changes is the number of GeH₃ groups on the centre", "Si(GeH₃)₃–OH with each etchant"], "structures_ang": {"the separate cluster": ["O -1.601 1.310 -0.637", "Si -0.357 0.302 -0.127", "Ge -1.096 -1.977 -0.010", "Ge 0.245 1.088 2.049", "Ge 1.526 0.444 -1.608", "H -1.980 1.153 -1.516", "H -2.286 -2.132 0.962", "H -1.546 -2.491 -1.396", "H 0.051 -2.884 0.485", "H -0.954 1.015 3.019", "H 0.738 2.549 1.998", "H 1.381 0.213 2.617", "H 2.654 -0.492 -1.122", "H 1.140 0.020 -3.042", "H 2.087 1.881 -1.673"], "the reactants' complex": ["Ge 1.215 -2.496 -0.061", "Si 0.121 -0.529 0.789", "Ge 1.793 0.740 1.964", "Ge -1.466 -1.275 2.436", "O -0.580 0.330 -0.391", "O -3.235 0.518 -0.423", "O 0.086 2.867 -0.720", "O -0.130 -0.365 -2.901", "O 0.589 2.304 -3.430", "H 1.954 -3.280 1.051", "H 2.268 -2.148 -1.143", "H 0.219 -3.483 -0.720", "H 2.910 1.246 1.018", "H 2.484 -0.095 3.069", "H 1.198 1.993 2.653", "H -2.609 -2.108 1.804", "H -0.804 -2.165 3.516", "H -2.139 -0.095 3.179", "H -3.550 -0.183 0.166", "H -2.238 0.434 -0.401", "H 0.897 3.008 -0.209", "H -0.160 1.907 -0.553", "H -0.297 -0.137 -1.936", "H 0.639 -0.954 -2.886", "H 0.374 1.347 -3.363", "H 0.463 2.618 -2.506"], "saddle 1": ["Ge -1.137 0.709 -1.701", "Si 0.298 -1.177 -1.406", "Ge 2.574 -0.578 -0.960", "Ge -0.549 -2.776 0.165", "O 0.253 -1.898 -2.944", "O -2.186 0.592 2.064", "O 1.221 2.346 1.309", "O -1.227 3.296 1.854", "O 0.256 0.118 1.142", "H -1.506 0.857 -3.199", "H -2.461 0.550 -0.924", "H -0.480 2.029 -1.255", "H 3.509 -1.199 -2.031", "H 3.067 -1.079 0.415", "H 2.794 0.950 -1.008", "H 0.391 -2.972 1.375", "H -1.936 -2.374 0.713", "H -0.714 -4.161 -0.512", "H 0.772 -2.709 -3.062", "H -1.274 0.347 1.720", "H 1.575 2.566 0.436", "H -0.294 3.015 1.618", "H -2.781 0.406 1.323", "H -1.694 2.440 1.950", "H 0.778 -0.463 1.713", "H 0.748 1.164 1.207"], "intermediate 1": ["Ge -0.112 0.794 1.818", "Si 0.351 0.686 -0.546", "Ge 2.615 -0.459 -0.001", "Ge 1.555 2.584 -1.421", "O 0.051 -0.737 -1.457", "O -2.615 -2.664 0.870", "O -3.302 -0.038 0.154", "O -0.022 -3.119 -0.118", "O -1.267 1.277 -1.065", "H -0.408 -0.611 2.407", "H 1.115 1.321 2.609", "H -1.314 1.686 2.241", "H 3.672 0.381 0.800", "H 2.542 -1.768 0.870", "H 3.466 -0.954 -1.225", "H 2.654 3.067 -0.441", "H 2.298 2.220 -2.735", "H 0.694 3.834 -1.761", "H -0.792 -0.701 -1.937", "H -1.696 -2.828 0.563", "H -3.416 0.435 0.992", "H -2.569 0.451 -0.308", "H 0.054 -2.277 -0.630", "H 0.678 -3.049 0.550", "H -1.422 2.205 -0.834", "H -2.810 -1.737 0.606"], "saddle 2": ["Ge -0.496 -2.069 -1.513", "Si 0.296 0.147 -1.092", "Ge 1.754 0.623 -2.962", "Ge -1.392 1.834 -1.227", "O -1.055 -0.320 1.026", "O 1.422 0.313 0.142", "O 1.399 0.062 3.589", "O -0.723 1.651 2.647", "O 0.152 -2.148 2.375", "H 0.197 -3.076 -0.566", "H -2.021 -2.210 -1.311", "H -0.192 -2.541 -2.960", "H 0.982 0.544 -4.305", "H 2.387 2.040 -2.921", "H 2.944 -0.365 -3.101", "H -1.171 2.905 -0.133", "H -2.820 1.272 -1.050", "H -1.372 2.580 -2.588", "H -1.972 -0.514 0.789", "H 1.036 0.156 1.019", "H 1.061 -0.782 3.210", "H 0.718 0.717 3.317", "H -0.922 0.897 1.979", "H -0.500 2.415 2.095", "H 0.664 -2.660 1.732", "H -0.376 -1.474 1.810"], "the products' complex": ["Ge 1.001 -2.020 2.097", "Si 0.649 -0.699 0.117", "Ge 0.459 -2.245 -1.716", "Ge 2.667 0.559 -0.250", "O -1.709 3.338 -1.687", "O -2.229 0.574 -1.824", "O -2.398 -0.311 2.181", "O -0.273 2.844 0.681", "O -0.646 0.261 0.258", "H -0.238 -2.887 2.439", "H 1.280 -1.143 3.342", "H 2.200 -2.988 1.951", "H -0.813 -3.122 -1.609", "H 0.394 -1.533 -3.089", "H 1.667 -3.212 -1.770", "H 3.918 -0.350 -0.318", "H 2.621 1.361 -1.574", "H 2.919 1.588 0.880", "H -1.973 2.401 -1.826", "H -3.118 0.314 -1.542", "H -1.737 -0.104 1.458", "H -2.127 -1.180 2.511", "H 0.682 2.997 0.624", "H -0.382 1.852 0.552", "H -1.170 3.291 -0.866", "H -1.643 0.416 -1.020"]}, "run_times": ["search by a learned potential (OrbMol-v2) plus a model of solvation (26 atoms): 716 s on 32 vCPUs (AMD EPYC).", "convergence of saddles, with the descents to their ends, by B3LYP-D4 in C-PCM water, in PySCF, 2 runs (26 atoms): 818 to 822 s each on 8 vCPUs (AMD EPYC, Intel Xeon).", "relaxation of the lowest candidates by B3LYP-D4 in C-PCM water, in PySCF, 5 runs (15 to 26 atoms): 36 to 691 s each on 8 vCPUs (AMD EPYC, Intel Xeon).", "vibrations by B3LYP-D4 in C-PCM water, in PySCF, 5 runs (26 atoms): 445 to 1,319 s each on 32 vCPUs (AMD EPYC, Intel Xeon).", "search by a learned potential (OrbMol-v2) plus a model of solvation, 2 runs (11 to 15 atoms): 23 to 298 s each on 16 vCPUs (AMD EPYC).", "vibrations by B3LYP-D4 in C-PCM water, in PySCF (15 atoms): 199 s on 16 vCPUs (Intel Xeon).", "relaxation of the lowest candidates by B3LYP-D4 in C-PCM water, in PySCF, 2 runs (3 to 11 atoms): 17 to 108 s each on 4 vCPUs (AMD EPYC).", "vibrations by B3LYP-D4 in C-PCM water, in PySCF, 2 runs (3 to 11 atoms): 7 to 101 s each on 4 vCPUs (AMD EPYC).", "search by a learned potential (OrbMol-v2) plus a model of solvation (3 atoms): 10 s on 4 vCPUs (AMD EPYC).", "def2-TZVPD single points in PySCF, in four functionals in SMD water, and in ωB97M-V also in C-PCM and a vacuum, 8 runs (3 to 26 atoms): 18 to 1,427 s each on 4 vCPUs (AMD EPYC)."]}